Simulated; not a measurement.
{"formula": "Y6AgSe4", "space_group": "Cmcm", "property": "electric field gradients and quadrupole couplings", "method": {"name": "r²SCAN+rVV10", "program": "dft", "known_error": "In our tests on 74 crystals, 83 quadrupole couplings of various elements lay typically 10% from the measured ones, and within 25% four times in five, though small ones can be far off."}, "notes": ["The gradients are for atoms at rest. Vzz is the tensor's principal value of largest size. A site's number counts its element's sites in the structure's order."], "values": {"sites": {"Ag": {"Vzz_1e21_V_per_m2": -7.6, "asymmetry": 0.27, "Vzz_axis": "along c"}, "Y1": {"Vzz_1e21_V_per_m2": -2.22, "asymmetry": 0.05}, "Y2": {"Vzz_1e21_V_per_m2": 1.51, "asymmetry": 0.11}, "Y3": {"Vzz_1e21_V_per_m2": 0.34, "asymmetry": 0.3}, "Y4": {"Vzz_1e21_V_per_m2": -2.64, "asymmetry": 0.67}, "Se1": {"Vzz_1e21_V_per_m2": -1.6, "asymmetry": 0.15}, "Se2": {"Vzz_1e21_V_per_m2": 1.13, "asymmetry": 0.26}}}, "structure": {"cell": {"a": 4.023, "b": 13.213, "c": 20.779}, "sites": [["Ag", "4c", 0, 0.1646, 0.25], ["Y", "4a", 0, 0, 0], ["Y", "4c", 0, 0.8337, 0.25], ["Y", "8f", 0, 0.2721, 0.0925], ["Y", "8f", 0, 0.4459, 0.6656], ["Se", "8f", 0, 0.085, 0.6236], ["Se", "8f", 0, 0.3586, 0.5379]], "relaxed_in": "r²SCAN+rVV10", "starting_structure": "a guess, made by putting other elements into another crystal's structure, and relaxing or resizing it with learned potentials"}, "ground_state": {"method": "r²SCAN+rVV10", "program": "dft", "energy_above_hull_meV_per_atom": 0, "magnetic_order": "none"}, "notes_on_the_results": {"notes": ["By Löwdin's projections, Ag's d orbitals hold 9.70 electrons, and dxy + dx²−y² − (dxz + dyz)/2 − dz² is 0.00, with z along the axis of Vzz. These counts move charge from anions to cations, so they compare only between sites with like neighbours, and to about 0.03 electron. A positive imbalance makes Vzz more positive, but uneven p orbitals, which aren't counted, often outweigh it.", "At Y1, Y2, Y3, Y4, Se1 and Se2, a coarser mesh of k-points may change the gradient by up to a quarter, or by 0.04 × 10²¹ V/m² where it is small."]}, "run_times": {"this_property": ["r²SCAN+rVV10 single point with electric field gradients, 2 runs (22 atoms): 25 s (160 k-points) and 75 s (441 k-points) on 16 vCPUs (Intel Xeon).", "r²SCAN+rVV10 single point (22 atoms, 160 k-points): 36 s on 16 vCPUs (AMD EPYC).", "Together these used 36 vCPU-minutes."]}}